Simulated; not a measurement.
{"series": "Single impacts of Ar at 25 eV on α-cristobalite SiO₂(101) with 4.9 OCH₃ per nm², along the normal", "what_changes": "the aim", "about": "These values are gathered from the members' own records, and the series may have further members that aren't given here. A pair of members is compared in the methods that have both. The methods disagree on it if two put it in opposite orders, each by more than any stated margin, and it's otherwise too close to tell if one is within that margin. Signs are counted likewise. A percentage is null where the mean size is within the margin. Agreement between methods doesn't show that they're right.", "quantities": [{"quantity": "the share of its energy that the projectile takes away, in %", "methods_and_checks": ["Each value is from one trajectory of a neutral atom into a slab at rest, by Born–Oppenheimer dynamics in VASP in the functional that is named. It hasn't been checked against measurements. The periodic cells are small, which can change what leaves and the damage. Such cells were tested against much larger ones with Ar, on a learned potential. Where either cell lost an atom off its top, both lost as many in about 70%. The counts of broken bonds differed by 28% of their mean. Bonds are judged by distance."], "members": [{"member": "a point 0.1 Å from the highest Si atom", "note": "In r²SCAN: The Ar is reflected, and keeps 1.93 eV (7.7% of its energy). Nothing else leaves within 318 fs. Once relaxed, atoms of the slab that have moved by over 1 Å: 4 C and 19 H (the deepest began 0.5 Å above the host's top), of which 7 took a like atom's place (7 with no change of bonds, as when a group turns). The furthest move is 3.13 Å. Bonds between its remaining atoms that are broken: none. New ones: none. Its own record lists a doubt.", "r²SCAN": 7.7}, {"member": "point 1 of an evenly scattered sequence", "note": "In r²SCAN: The Ar is still trapped at the end, and once relaxed lies 3.5 Å beneath the host's top, 2.58 Å from the nearest O. Nothing leaves within 312 fs. Once relaxed, atoms of the slab that have moved by over 1 Å: 11 H (the deepest began 0.5 Å above the host's top), of which 9 took a like atom's place (9 with no change of bonds, as when a group turns). The furthest move is 2.20 Å. Bonds between its remaining atoms that are broken: none. New ones: none. Its own record lists a doubt.", "r²SCAN": 0.0}]}, {"quantity": "the projectile's greatest depth beneath the host's highest atom, in Å", "methods_and_checks": ["Each value is from one trajectory of a neutral atom into a slab at rest, by Born–Oppenheimer dynamics in VASP in the functional that is named. It hasn't been checked against measurements."], "members": [{"member": "a point 0.1 Å from the highest Si atom", "note": "Its own record lists a doubt.", "r²SCAN": 0.76}, {"member": "point 1 of an evenly scattered sequence", "note": "Its own record lists a doubt.", "r²SCAN": 4.81}]}, {"quantity": "the greatest kinetic energy of any of the slab's atoms, in eV", "methods_and_checks": ["Each value is from one trajectory of a neutral atom into a slab at rest, by Born–Oppenheimer dynamics in VASP in the functional that is named. It hasn't been checked against measurements."], "members": [{"member": "a point 0.1 Å from the highest Si atom", "note": "Its own record lists a doubt.", "r²SCAN": 6.69}, {"member": "point 1 of an evenly scattered sequence", "note": "Its own record lists a doubt.", "r²SCAN": 2.23}]}, {"quantity": "the potential energy at the step with the greatest force on the projectile, in eV", "methods_and_checks": ["Single points in VASP on structures from one r²SCAN trajectory for each member, counted from the slab at rest and the projectile far away. All the methods share those structures, and what an impact leaves is partly chance, so their agreement doesn't make a jump between members a trend. No such energy has been checked against a measurement."], "members": [{"member": "a point 0.1 Å from the highest Si atom", "note": "Its own record lists a doubt.", "r²SCAN": 6.96, "r²SCAN+rVV10": 6.81, "PBEsol": 6.54, "RPBE": 7.43}, {"member": "point 1 of an evenly scattered sequence", "note": "Its own record lists a doubt.", "r²SCAN": 12.81, "r²SCAN+rVV10": 12.51, "PBEsol": 11.73, "RPBE": 13.27}], "agreement": {"margin": 0.2, "all methods": {"on_each_member's_sign": {"agree": 2, "disagree": 0}, "on_each_pair's_order": {"agree": 1, "disagree": 0}}, "r²SCAN+rVV10 against r²SCAN": {"on_each_member's_sign": {"agree": 2, "disagree": 0}, "on_each_pair's_order": {"agree": 1, "disagree": 0}, "mean_difference": -0.225, "mean_absolute_difference_as_percent_of_the_mean_size": 2.3, "mean_absolute_difference_in_changes_between_members_as_percent_of_their_mean_size": 2.6}, "PBEsol against r²SCAN": {"on_each_member's_sign": {"agree": 2, "disagree": 0}, "on_each_pair's_order": {"agree": 1, "disagree": 0}, "mean_difference": -0.75, "mean_absolute_difference_as_percent_of_the_mean_size": 7.6, "mean_absolute_difference_in_changes_between_members_as_percent_of_their_mean_size": 11.3}, "RPBE against r²SCAN": {"on_each_member's_sign": {"agree": 2, "disagree": 0}, "on_each_pair's_order": {"agree": 1, "disagree": 0}, "mean_difference": 0.465, "mean_absolute_difference_as_percent_of_the_mean_size": 4.7, "mean_absolute_difference_in_changes_between_members_as_percent_of_their_mean_size": 0.2}}}, {"quantity": "the lasting energy of the relaxed slab and of all that left it, in eV", "methods_and_checks": ["Single points in VASP on structures from one r²SCAN trajectory for each member, counted from the slab at rest and the projectile far away. All the methods share those structures, and what an impact leaves is partly chance, so their agreement doesn't make a jump between members a trend. No such energy has been checked against a measurement. The periodic cells are small, which can change what leaves and the damage. Such cells were tested against much larger ones with Ar, on a learned potential. Where either cell lost an atom off its top, both lost as many in about 70%. The counts of broken bonds differed by 28% of their mean. Bonds are judged by distance."], "members": [{"member": "a point 0.1 Å from the highest Si atom", "note": "Its own record lists a doubt.", "r²SCAN": 0.29, "r²SCAN+rVV10": 0.29, "PBEsol": 0.29, "RPBE": 0.42}, {"member": "point 1 of an evenly scattered sequence", "note": "Its own record lists a doubt.", "r²SCAN": 2.21, "r²SCAN+rVV10": 2.03, "PBEsol": 2.08, "RPBE": 3.0}], "agreement": {"margin": 0.3, "all methods": {"on_each_member's_sign": {"agree": 1, "disagree": 0, "too_close_to_tell": 1}, "on_each_pair's_order": {"agree": 1, "disagree": 0}}, "r²SCAN+rVV10 against r²SCAN": {"on_each_member's_sign": {"agree": 1, "disagree": 0, "too_close_to_tell": 1}, "on_each_pair's_order": {"agree": 1, "disagree": 0}, "mean_difference": -0.09, "mean_absolute_difference_as_percent_of_the_mean_size": 7.2, "mean_absolute_difference_in_changes_between_members_as_percent_of_their_mean_size": 9.4}, "PBEsol against r²SCAN": {"on_each_member's_sign": {"agree": 1, "disagree": 0, "too_close_to_tell": 1}, "on_each_pair's_order": {"agree": 1, "disagree": 0}, "mean_difference": -0.065, "mean_absolute_difference_as_percent_of_the_mean_size": 5.2, "mean_absolute_difference_in_changes_between_members_as_percent_of_their_mean_size": 6.8}, "RPBE against r²SCAN": {"on_each_member's_sign": {"agree": 1, "disagree": 0, "too_close_to_tell": 1}, "on_each_pair's_order": {"agree": 1, "disagree": 0}, "mean_difference": 0.46, "mean_absolute_difference_as_percent_of_the_mean_size": 36.8, "mean_absolute_difference_in_changes_between_members_as_percent_of_their_mean_size": 34.4}}}]}